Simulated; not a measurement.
{"series": "Ordered monolayers: R = undecyl; bare Ru(0001); 4.54 molecules per nm²", "what_changes": "the head", "about": "These values are gathered from the members' own records, and the series may have further members that aren't given here. A pair of members is compared in the methods that have both. The methods disagree on it if two put it in opposite orders, each by more than any stated margin, and it's otherwise too close to tell if one is within that margin. Signs are counted likewise. A percentage is null where the mean size is within the margin. Agreement between methods doesn't show that they're right.", "quantities": [{"quantity": "the energy of the equation, per molecule, in eV", "members": [{"member": "R–COOH → RCOO* + ½ H₂", "rev-vdW-DF2": -2.26, "r²SCAN+rVV10": -2.46, "optB88-vdW": -2.71, "BEEF-vdW": -1.64}, {"member": "R–PO(OH)₂ → RPO₃H* + ½ H₂", "rev-vdW-DF2": -2.94, "r²SCAN+rVV10": -3.28, "optB88-vdW": -3.38, "BEEF-vdW": -2.07}, {"member": "R–SH → RS* + ½ H₂", "rev-vdW-DF2": -3.0, "r²SCAN+rVV10": -3.21, "optB88-vdW": -3.25, "BEEF-vdW": -2.35}], "agreement": {"margin": 0.1, "r²SCAN+rVV10 against rev-vdW-DF2": {"on_each_member's_sign": {"agree": 3, "disagree": 0}, "on_each_pair's_order": {"agree": 2, "disagree": 0, "too_close_to_tell": 1}, "mean_difference": -0.25, "mean_absolute_difference_as_percent_of_the_mean_size": 9.1, "mean_absolute_difference_in_changes_between_members_as_percent_of_their_mean_size": 18.9}, "optB88-vdW against rev-vdW-DF2": {"on_each_member's_sign": {"agree": 3, "disagree": 0}, "on_each_pair's_order": {"agree": 2, "disagree": 0, "too_close_to_tell": 1}, "mean_difference": -0.38, "mean_absolute_difference_as_percent_of_the_mean_size": 13.9, "mean_absolute_difference_in_changes_between_members_as_percent_of_their_mean_size": 27.0}, "BEEF-vdW against rev-vdW-DF2": {"on_each_member's_sign": {"agree": 3, "disagree": 0}, "on_each_pair's_order": {"agree": 2, "disagree": 0, "too_close_to_tell": 1}, "mean_difference": 0.713, "mean_absolute_difference_as_percent_of_the_mean_size": 26.1, "mean_absolute_difference_in_changes_between_members_as_percent_of_their_mean_size": 33.8}}}, {"quantity": "the change of work function, in eV"}]}